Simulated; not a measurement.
{"formula": "FrBa2Nb3O10", "space_group": "P4/mmm", "property": "effective masses", "method": {"name": "r²SCAN without spin–orbit coupling or phonons, as the bare bands' conductivity masses, averaged over each edge's carriers at 300 K", "program": "The DFT code and BoltzTraP2 26.3.1", "known_error": "In our tests against HSE06 with spin–orbit coupling, r²SCAN's mean masses were 8% off for the electrons of 12 semiconductors and 13% off for the holes of nine, which were mostly too light."}, "notes": ["A carrier's mass is the harmonic mean over directions.", "The distance to the next band is the least at one k-point, among the states within 0.1 eV of the edge.", "Values are capped at 50 mₑ. A heavier mass is only rough, and the interpolation's noise can make it far too light.", "The remaining notes are on the crystal's structure and ground state.", "Nearly all the compounds of Fr from which the hull is built are copies of like elements' compounds, so a missing competing phase is likelier than usual.", "The gap in r²SCAN is typically 20 to 30% too narrow, by our tests."], "structure": {"cell": {"a": 3.982, "c": 15.875}, "sites": [["Fr", "1a", 0, 0, 0], ["Ba", "2g", 0, 0, 0.3578], ["Nb", "1d", 0.5, 0.5, 0.5], ["Nb", "2h", 0.5, 0.5, 0.2126], ["O", "2e", 0, 0.5, 0.5], ["O", "2h", 0.5, 0.5, 0.1022], ["O", "2h", 0.5, 0.5, 0.3763], ["O", "4i", 0, 0.5, 0.237]], "relaxed_in": "r²SCAN", "starting_structure": "a guess, made by putting other elements into another crystal's structure, with its cell estimated from like compounds, by learned potentials and a fit to DFT's volumes"}, "values": {"electron_mass_mₑ": 0.46, "electron_masses_by_direction_mₑ": {"in the ab plane": 0.31, "along c": "over 50"}, "electron_density_of_states_mass_mₑ": 0.88, "effective_density_of_conduction_states_at_300_K_per_cm3": 2.1e+19, "conduction_bottom_at": "Z", "distance_to_the_next_conduction_band_eV": 0.54, "hole_mass_mₑ": 1.9, "hole_masses_by_direction_mₑ": {"in the ab plane": 1.3, "along c": "over 50"}, "hole_density_of_states_mass_mₑ": 3.6, "effective_density_of_valence_states_at_300_K_per_cm3": 1.7e+20, "valence_top_at": "M", "distance_to_the_next_valence_band_eV": 0.0}, "ground_state": {"method": "r²SCAN", "program": "dft", "energy_above_hull_meV_per_atom": 0, "magnetic_order": "none"}, "notes_on_the_results": {"notes": ["Electrons, whose edge lies at Z: 0.31 mₑ in the ab plane and over 100000 along c, with a harmonic mean of 0.46. Their density-of-states mass, with all bands and valleys, is 0.88 mₑ. At the edge's own wavevector, the next band lies 0.56 eV higher. Among the states within 0.1 eV of the edge, that vertical distance falls to about 0.54 eV.", "Holes, whose edge lies at M: 1.28 mₑ in the ab plane and 5100 along c, with a harmonic mean of 1.92. Their density-of-states mass, with all bands and valleys, is 3.57 mₑ. Two bands meet at the edge, to within 5 meV."]}, "run_times": {"this_property": ["r²SCAN single point with band energies, 2 runs (16 atoms, 32 k-points): 8 s (bands at 2 k-points) and 16 s (bands at 40 k-points) on 4 vCPUs (AMD EPYC).", "r²SCAN single point with band energies, 5 runs (16 atoms, 32 k-points): from 9 s (bands at 135 k-points) to 22 s (bands at 320 k-points) on 16 vCPUs (AMD EPYC), summing to 77 s.", "BoltzTraP2, band interpolation and Boltzmann transport (16 atoms, 6 bands, 363 irreducible k-points): 11 s on 4 vCPUs (AMD EPYC).", "Together these used 23 vCPU-minutes."]}}